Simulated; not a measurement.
{"formula": "Fr2NaLaBr6", "space_group": "Fm-3m", "property": "effective masses", "method": {"name": "r²SCAN+rVV10 without spin–orbit coupling or phonons, as the bare bands' conductivity masses, averaged over each edge's carriers at 300 K", "program": "The DFT code and BoltzTraP2 26.3.1", "known_error": "We have no test on bands as narrow as its electrons', whose masses depend strongly on the functional, and whose real carriers often hop as small polarons, while in our tests the holes' masses of nine semiconductors were 13% off HSE06's."}, "notes": ["The distance to the next band is the least at one k-point, among the states within 0.1 eV of the edge.", "A density-of-states mass gives the effective density of states at 300 K, and can lie under the conductivity mass where a band isn't parabolic.", "Spin–orbit coupling on its heavy atoms can change the masses markedly.", "Spin–orbit coupling splits a degenerate valence top, and in our tests on nine cubic crystals made the holes' density-of-states mass 1.8 times lighter.", "Values are capped at 50 mₑ. A heavier mass is only rough, and the interpolation's noise can make it far too light.", "The remaining notes are on the crystal's structure and ground state.", "Nearly all the compounds of Fr from which the hull is built are copies of like elements' compounds, so a missing competing phase is likelier than usual.", "The gap of a halide in r²SCAN+rVV10 is typically 25 to 35% too narrow, by our tests.", "With spin–orbit coupling a gap in r²SCAN+rVV10 is usually too narrow, so it needn't be nearer the real one than the gap without."], "structure": {"cell": {"a": 11.5}, "sites": [["Fr", "8c", 0.25, 0.25, 0.25], ["Na", "4a", 0, 0, 0], ["La", "4b", 0.5, 0.5, 0.5], ["Br", "24e", 0.2474, 0, 0]], "relaxed_in": "r²SCAN+rVV10", "starting_structure": "a guess, made by putting other elements into another crystal's structure, with its cell estimated from like compounds, by learned potentials and a fit to DFT's volumes"}, "values": {"electron_mass_mₑ": "over 50", "electron_density_of_states_mass_mₑ": 24, "effective_density_of_conduction_states_at_300_K_per_cm3": 3e+21, "conduction_bottom_at": "Γ", "distance_to_the_next_conduction_band_eV": 0.06, "hole_mass_mₑ": 2.0, "hole_density_of_states_mass_mₑ": 7.8, "effective_density_of_valence_states_at_300_K_per_cm3": 5.4e+20, "valence_top_at": "Γ", "distance_to_the_next_valence_band_eV": 0.0}, "ground_state": {"method": "r²SCAN+rVV10", "program": "dft", "energy_above_hull_meV_per_atom": 4, "magnetic_order": "none"}, "notes_on_the_results": {"notes": ["Electrons, whose edge lies at Γ: 270 mₑ in all directions. Their density-of-states mass, with all bands and valleys, is 24.4 mₑ. At the edge's own wavevector, the next band lies 0.11 eV higher. Among the states within 0.1 eV of the edge, that vertical distance falls to about 0.06 eV.", "Three bands meet at the valence top, to within 5 meV."]}, "run_times": {"this_property": ["r²SCAN+rVV10 single point with band energies, 3 runs (10 atoms, 3×3×3 k-mesh): from 13 s (bands at 10 k-points) to 15 s (bands at 25 k-points) on 4 vCPUs (AMD EPYC), summing to 42 s.", "r²SCAN+rVV10 single point with band energies, 4 runs (10 atoms, 3×3×3 k-mesh): from 7 s (bands at 65 k-points) to 73 s (bands at 320 k-points) on 16 vCPUs, summing to 2.2 min.", "BoltzTraP2, band interpolation and Boltzmann transport (10 atoms, 17 bands, 239 irreducible k-points): 9 s on 4 vCPUs (AMD EPYC).", "Together these used 39 vCPU-minutes."]}}